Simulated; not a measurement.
{"material": "P-6m2 NbN(10-10) on R-3m KSmS₂(10-14)", "family": "metals on semiconductors and insulators", "design": {"substrate": "KSmS2", "film": "NbN P-6m2", "fit": 1}, "method": "One abrupt interface between two stoichiometric slabs in vacuum, at 0 K, with the film strained to the substrate. Indices are on the axes of each space group's standard setting. Each crystal was relaxed beforehand in r²SCAN+rVV10 in VASP. The learned potential PET-MAD ranked its faces and endings, and with D3 chose the arrangement, and but for magnetic metals and some other magnets set the film's thinning and inner displacements and each slab's far face, which DFT holds as they are. r²SCAN+rVV10 in our DFT code (PAW, 480 eV, dipole correction) relaxed up to 6 Å on each side of the interface, and the same atoms of each slab alone, for up to three pairs of endings. The values are those of the pair with the highest work of separation less the cost of its two cuts, which is the potential's less what the bare slabs gain in DFT. Band edges are those of the unstrained bulk crystals in HSE06, plus any spin–orbit shift from r²SCAN in VASP, lined up by the atoms' potentials in each slab's middle, and followed to the interface along any field there.", "check_against_measurements": {"summary": "The barriers were compared with published measurements on 249 pairs, whatever face was measured and with a pair's two barriers related by its measured gap, and were 0.45 eV off for electrons and 0.53 for holes (root mean square), with the largest misses on wide gaps. Their differences between two substrates under one metal beat predicting none, though for electrons only narrowly without the gaps of over 5 eV, but those between two metals on one substrate didn't: they were 0.44 eV off against 0.38, though 70% of those measured at 0.2 eV or more had the right sign. The works were compared with those of 62 pairs, mostly from liquid drops on ceramics or glass and then raised by 28% (the median by which the solid metals' calculated surface energies exceed their liquids' measured surface tensions), and were 0.76 J/m² too high on average, most of all on nitrides, SiC and diamond, and their differences were worse than predicting none (1.04 against 0.54 J/m²). The dipole is unchecked. Where two metals' barriers were calculated to differ by 0.65 eV or more, the measured difference was typically a third of that, so a ranking of metals is the calculation's, and may not hold in real contacts. The 25 electron barriers that were calculated at 0.6 eV or less, with 1.5 eV or more for holes, were 0.5 eV too low on average. About a fifth of the library was added after this comparison: most of its magnets, ordered alloys and semimetals, every crystal of over 24 atoms, and those with Pr, Nd or a noble gas. Eleven electron barriers with those metals, seven of them Cr's, were then 0.77 eV off, or 0.43 without Cr on BN, which was 2.2 eV too low. Three more were stopped unfinished.", "properties": {"electron barrier": {"bar": "missed, with an error in a change of substrate of 0.63 eV, against a bar of 0.40 and 1.31 for predicting no change", "least_change_taken_as_resolved": "0.65 eV"}, "hole barrier": {"bar": "missed, with an error in a change of substrate of 0.80 eV, against a bar of 0.40 and 1.71 for predicting no change", "least_change_taken_as_resolved": "0.8 eV"}}, "failed": {"a barrier's change between two metals on one substrate": "an error of 0.44 eV, against a bar of 0.40 and 0.38 for predicting no change", "work of separation": "an error in a change of 1.04 J/m², against a bar of 0.45 and 0.54 for predicting no change"}}, "warnings": ["The 4f electrons of Sm are held in the core, as for a trivalent atom, by pslibrary's PAW files with an added f projector that was set by agreement with VASP.", "Nothing tests how far the two crystals would react in time, or whether this interface could be grown. Other faces, endings or oxygen contents can give very different values."], "caution": "Some of these results are doubtful; see the notes after them.", "substrate": {"formula": "KSmS2", "space_group": "R-3m", "lattice_lengths_A": [4.114, 4.114, 21.859], "face": "(10-14)", "cells_in_the_ending": 1, "outer_planes_before_relaxing": "KSmS, S at 0.3 Å, KSmS at 3.1 Å", "on_the_relaxed_bare_face": "each element's outermost atom lies at a depth of 0.0 Å for S, 0.0 Å for K and 0.3 Å for Sm", "hse06_gap_eV": 3.09, "r2scan_rvv10_gap_without_spin_orbit_coupling_eV": 2.55, "spin_orbit_coupling_included": true, "bare_ionisation_energy_eV": 5.37, "bare_electron_affinity_eV": 2.28}, "film": {"formula": "NbN", "space_group": "P-6m2", "lattice_lengths_A": [2.948, 2.948, 2.873], "face": "(10-10)", "cells_in_the_ending": 1, "outer_planes_before_relaxing": "N, Nb at 0.9 Å, N at 2.6 Å", "on_the_relaxed_bare_face": "each element's outermost atom lies at a depth of 0.0 Å for N and 0.6 Å for Nb", "note": "The lattice lengths are the unstrained crystal's, and the bare levels the strained film's.", "bare_work_function_eV": 5.48}, "fit": "9 cells of NbN(10-10) on 2 of KSmS₂(10-14), with [0001] along [1-210], in 71.6 Å² and 146 atoms; the film is strained by −1.7% and −4.5% in the plane and +1.7% along its normal", "values": {"electron_barrier_eV": 1.69, "hole_barrier_eV": 1.4, "work_of_separation_J_per_m2": 0.8, "shortest_distance_across_A": 2.34, "interface_dipole_eV": 1.51}, "standard_errors": {}, "definitions": {"electron_barrier_eV": "The substrate's conduction edge less the Fermi level.", "hole_barrier_eV": "The Fermi level less the substrate's valence edge.", "work_of_separation_J_per_m2": "The energy to part the interface into two relaxed slabs, with the film still strained.", "shortest_distance_across_A": "The shortest distance between an atom of the substrate and one of the film.", "interface_dipole_eV": "How far joining raises the film's levels against the substrate's, from where a common vacuum level puts them."}, "search": ["the learned potential PET-MAD, with D3's dispersion, relaxed 32 placings, and has a work of separation of 0.73 J/m² for this one", "KSmS₂ ends, before relaxing and in one cell of its face, in KSmS, S at 0.3 Å, KSmS at 3.1 Å", "NbN ends, before relaxing and in one cell of its face, in N, Nb at 0.9 Å, N at 2.6 Å", "the potential has no spin, and was given Y in place of Sm"], "other_endings": [], "bonding": "shortest distance across 2.34 Å (Nb–S, the film's atom first); contacts within 1.17 times their covalent radii and 0.7 Å of both atoms' shortest: Nb–S 1.4 per nm² at 2.34 Å, N–Sm 2.8 per nm² at 2.79 Å, N–K 2.8 per nm² at 3.08 Å, Nb–K 2.8 per nm² at 3.57 Å", "structure": {"cell_A": [[8.229, 0.0, 0.0], [0.0, 8.698, 0.0], [0.0, 0.0, 44.8]], "symbols": "S K Sm S S K Sm S S K Sm S S K Sm S S K Sm S S K Sm S S K Sm S S K Sm S S K Sm S S K Sm S S K Sm S S K Sm S S K Sm S S K Sm S Nb N Nb N Nb N Nb N Nb N Nb N Nb N Nb N Nb N Nb N Nb N Nb N Nb N Nb N Nb N Nb N Nb N Nb N Nb N Nb N Nb N Nb N Nb N Nb N Nb N Nb N Nb N Nb N Nb N Nb N Nb N Nb N Nb N Nb N Nb N Nb N Nb N Nb N Nb N Nb N Nb N Nb N Nb N Nb N Nb N", "substrate_atoms": 56, "positions_from_the_learned_potential_A": [[2.06, 8.33, 6.63], [0.0, 5.79, 6.65], [0.0, 1.36, 7.0], [2.06, 3.27, 6.97], [4.11, 1.49, 9.63], [2.06, 7.68, 9.7], [2.06, 3.39, 9.71], [8.23, 5.24, 9.9], [2.06, 3.34, 12.48], [0.0, 0.91, 12.64], [0.0, 5.26, 12.64], [2.06, 7.18, 12.81], [4.11, 5.29, 15.46], [2.06, 2.86, 15.63], [2.06, 7.21, 15.63], [0.0, 0.43, 15.79], [2.06, 7.24, 18.45], [0.0, 4.81, 18.61], [0.0, 0.46, 18.61], [2.06, 2.38, 18.78], [4.11, 0.46, 21.33], [2.06, 6.67, 21.5], [2.05, 2.37, 21.55], [8.21, 4.21, 21.69], [2.05, 2.37, 24.22], [0.02, 8.6, 24.51], [4.08, 4.24, 24.47], [2.05, 6.03, 24.4], [6.17, 8.33, 6.63], [4.12, 5.79, 6.65], [4.11, 1.36, 7.0], [6.17, 3.27, 6.97], [8.23, 1.49, 9.63], [6.17, 7.68, 9.7], [6.17, 3.39, 9.71], [4.11, 5.24, 9.9], [6.17, 3.34, 12.48], [4.11, 0.91, 12.64], [4.11, 5.26, 12.64], [6.17, 7.18, 12.81], [8.23, 5.29, 15.46], [6.17, 2.86, 15.63], [6.17, 7.21, 15.63], [4.11, 0.43, 15.79], [6.17, 7.24, 18.45], [4.11, 4.81, 18.61], [4.11, 0.46, 18.61], [6.17, 2.38, 18.78], [8.23, 0.46, 21.33], [6.17, 6.69, 21.59], [6.17, 2.37, 21.56], [4.13, 4.21, 21.69], [6.17, 2.39, 24.25], [4.09, 8.6, 24.51], [0.02, 4.23, 24.47], [6.16, 6.01, 24.63], [0.68, 2.83, 38.17], [2.04, 4.28, 37.28], [0.68, 4.28, 35.58], [2.05, 5.73, 34.7], [0.68, 2.83, 32.98], [2.05, 4.28, 32.1], [0.67, 4.28, 30.38], [2.05, 5.72, 29.51], [0.68, 5.74, 27.75], [2.04, 4.26, 27.1], [0.68, 8.63, 38.17], [2.04, 1.38, 37.28], [0.68, 1.38, 35.58], [2.05, 2.83, 34.7], [0.68, 8.63, 32.98], [2.05, 1.38, 32.1], [0.67, 1.39, 30.4], [2.05, 2.83, 29.52], [0.68, 2.81, 27.76], [2.05, 1.35, 27.17], [0.68, 5.73, 38.17], [2.04, 7.18, 37.28], [0.68, 7.18, 35.58], [2.05, 8.63, 34.7], [0.68, 5.73, 32.98], [2.05, 7.18, 32.1], [0.67, 7.17, 30.39], [2.05, 8.63, 29.57], [0.68, 8.63, 27.84], [2.05, 7.22, 27.2], [3.42, 2.83, 38.17], [4.79, 4.28, 37.28], [3.42, 4.28, 35.58], [4.79, 5.73, 34.7], [3.42, 2.83, 32.98], [4.79, 4.28, 32.1], [3.43, 4.28, 30.38], [4.79, 5.72, 29.45], [3.41, 5.74, 27.75], [4.72, 4.25, 26.93], [3.42, 8.63, 38.17], [4.79, 1.38, 37.28], [3.42, 1.38, 35.58], [4.79, 2.83, 34.7], [3.42, 8.63, 32.98], [4.79, 1.38, 32.1], [3.43, 1.39, 30.4], [4.8, 2.84, 29.47], [3.41, 2.81, 27.76], [4.78, 1.35, 27.1], [3.42, 5.73, 38.17], [4.79, 7.18, 37.28], [3.42, 7.18, 35.58], [4.79, 8.63, 34.7], [3.42, 5.73, 32.98], [4.79, 7.18, 32.1], [3.43, 7.17, 30.39], [4.8, 8.63, 29.53], [3.41, 8.63, 27.84], [4.75, 7.24, 27.09], [6.16, 2.83, 38.17], [7.53, 4.28, 37.28], [6.16, 4.28, 35.58], [7.53, 5.73, 34.7], [6.16, 2.83, 32.98], [7.53, 4.28, 32.1], [6.16, 4.29, 30.34], [7.53, 5.72, 29.45], [6.16, 5.76, 27.43], [7.6, 4.25, 26.93], [6.16, 8.63, 38.17], [7.53, 1.38, 37.28], [6.16, 1.38, 35.58], [7.53, 2.83, 34.7], [6.16, 8.63, 32.98], [7.53, 1.38, 32.1], [6.16, 1.39, 30.38], [7.52, 2.84, 29.47], [6.16, 2.81, 27.66], [7.54, 1.35, 27.1], [6.16, 5.73, 38.17], [7.53, 7.18, 37.28], [6.16, 7.18, 35.58], [7.53, 8.63, 34.7], [6.16, 5.73, 32.98], [7.53, 7.18, 32.1], [6.16, 7.16, 30.37], [7.52, 8.63, 29.53], [6.16, 8.63, 27.78], [7.57, 7.24, 27.09]], "relaxed_positions_A": [[2.06, 8.33, 6.63], [0.0, 5.79, 6.65], [0.0, 1.36, 7.0], [2.06, 3.27, 6.97], [4.11, 1.49, 9.63], [2.06, 7.68, 9.7], [2.06, 3.39, 9.71], [8.23, 5.24, 9.9], [2.06, 3.34, 12.48], [0.0, 0.91, 12.64], [0.0, 5.26, 12.64], [2.06, 7.18, 12.81], [4.11, 5.29, 15.46], [2.06, 2.86, 15.63], [2.06, 7.21, 15.63], [0.0, 0.43, 15.79], [2.06, 7.24, 18.45], [0.0, 4.81, 18.61], [0.0, 0.46, 18.61], [2.06, 2.38, 18.78], [4.11, 0.43, 21.43], [2.06, 6.69, 21.57], [2.06, 2.34, 21.57], [8.22, 4.26, 21.79], [2.05, 2.31, 24.37], [0.03, 8.65, 24.7], [4.01, 4.2, 24.57], [2.06, 6.1, 24.57], [6.17, 8.33, 6.63], [4.12, 5.79, 6.65], [4.11, 1.36, 7.0], [6.17, 3.27, 6.97], [8.23, 1.49, 9.63], [6.17, 7.68, 9.7], [6.17, 3.39, 9.71], [4.11, 5.24, 9.9], [6.17, 3.34, 12.48], [4.11, 0.91, 12.64], [4.11, 5.26, 12.64], [6.17, 7.18, 12.81], [8.23, 5.29, 15.46], [6.17, 2.86, 15.63], [6.17, 7.21, 15.63], [4.11, 0.43, 15.79], [6.17, 7.24, 18.45], [4.11, 4.81, 18.61], [4.11, 0.46, 18.61], [6.17, 2.38, 18.78], [8.23, 0.43, 21.43], [6.17, 6.71, 21.51], [6.17, 2.35, 21.63], [4.12, 4.26, 21.78], [6.17, 2.4, 24.38], [4.08, 8.65, 24.7], [0.1, 4.2, 24.57], [6.17, 6.16, 24.55], [0.68, 3.0, 38.58], [2.05, 4.45, 37.69], [0.68, 4.45, 35.99], [2.05, 5.9, 35.11], [0.68, 3.0, 33.39], [2.05, 4.45, 32.51], [0.68, 4.45, 30.8], [2.05, 5.89, 29.93], [0.63, 5.9, 28.21], [2.05, 4.46, 27.55], [0.68, 8.8, 38.58], [2.05, 1.55, 37.69], [0.68, 1.55, 35.99], [2.05, 3.0, 35.11], [0.68, 8.8, 33.39], [2.05, 1.55, 32.51], [0.67, 1.56, 30.79], [2.05, 3.0, 29.92], [0.68, 2.99, 28.16], [2.05, 1.53, 27.6], [0.68, 5.9, 38.58], [2.05, 7.35, 37.69], [0.68, 7.35, 35.99], [2.05, 8.8, 35.11], [0.68, 5.9, 33.39], [2.05, 7.35, 32.51], [0.68, 7.34, 30.81], [2.05, 8.8, 29.95], [0.68, 8.8, 28.21], [2.05, 7.33, 27.61], [3.42, 3.0, 38.58], [4.79, 4.45, 37.69], [3.42, 4.45, 35.99], [4.79, 5.9, 35.11], [3.42, 3.0, 33.39], [4.79, 4.45, 32.51], [3.42, 4.45, 30.8], [4.73, 5.9, 29.98], [3.47, 5.9, 28.21], [4.76, 4.46, 27.25], [3.42, 8.8, 38.58], [4.79, 1.55, 37.69], [3.42, 1.55, 35.99], [4.79, 3.0, 35.11], [3.42, 8.8, 33.39], [4.79, 1.55, 32.51], [3.43, 1.56, 30.79], [4.81, 3.03, 29.87], [3.42, 2.99, 28.16], [4.8, 1.54, 27.47], [3.42, 5.9, 38.58], [4.79, 7.35, 37.69], [3.42, 7.35, 35.99], [4.79, 8.8, 35.11], [3.42, 5.9, 33.39], [4.79, 7.35, 32.51], [3.42, 7.34, 30.81], [4.81, 8.79, 29.91], [3.42, 8.8, 28.21], [4.79, 7.36, 27.4], [6.16, 3.0, 38.58], [7.53, 4.45, 37.69], [6.16, 4.45, 35.99], [7.53, 5.9, 35.11], [6.16, 3.0, 33.39], [7.54, 4.45, 32.51], [6.16, 4.48, 30.76], [7.6, 5.9, 29.98], [6.17, 5.98, 26.88], [7.57, 4.46, 27.25], [6.16, 8.8, 38.58], [7.53, 1.55, 37.69], [6.16, 1.55, 35.99], [7.53, 3.0, 35.11], [6.16, 8.8, 33.39], [7.54, 1.55, 32.51], [6.16, 1.56, 30.76], [7.52, 3.03, 29.87], [6.17, 3.01, 28.08], [7.53, 1.54, 27.47], [6.16, 5.9, 38.58], [7.53, 7.35, 37.69], [6.16, 7.35, 35.99], [7.53, 8.8, 35.11], [6.16, 5.9, 33.39], [7.54, 7.35, 32.51], [6.16, 7.32, 30.78], [7.52, 8.79, 29.91], [6.16, 8.8, 28.16], [7.54, 7.36, 27.4]], "largest_force_eV_per_A": 0.052}, "notes_on_the_results": {"known_limit": "Against measurements of liquid metals on crystals with a gap, this method's works of separation did worse than predicting no change. They are those of ideal, clean faces, and can be many times the measured ones, above all on diamond, SiC and nitrides. Where our DFT code holds a lanthanide's 4f shell in the core, it uses pslibrary's PAW files with an added f projector. That projector was set by agreement with VASP, so a repeat in VASP isn't wholly independent. ", "warnings": ["The joined cell has rearranged, moving an atom of Nb in NbN by 1.3 Å, and another search could end elsewhere."]}, "run_times": ["structure search with the learned potential PET-MAD and D3 (146 atoms): 160 s on 16 vCPUs (Intel Xeon).", "r²SCAN+rVV10 potentials and edges of a bulk crystal in our DFT code (4 atoms): 5 s on 16 vCPUs (AMD EPYC).", "HSE06 band edges of a bulk crystal in our DFT code (4 atoms): 26 s on 16 vCPUs (Intel Xeon).", "r²SCAN+rVV10 relaxation of a slab in our DFT code, 3 runs (56 to 146 atoms): 66 to 881 s each on 16 vCPUs (AMD EPYC).", "r²SCAN+rVV10 single point of a slab in our DFT code, 3 runs (56 to 146 atoms): 55 to 275 s each on 16 vCPUs (AMD EPYC)."]}